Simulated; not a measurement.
{"series": "The slip by 1/3[2 -1 -1 0] on (0 1 -1 1) in WC-type crystals", "what_changes": "the crystal", "about": "These values are gathered from the members' own records, and the series may have further members that aren't given here. A pair of members is compared in the methods that have both. The methods disagree on it if two put it in opposite orders, each by more than any stated margin, and it's otherwise too close to tell if one is within that margin. Signs are counted likewise. A percentage is null where the mean size is within the margin. Agreement between methods doesn't show that they're right.", "quantities": [{"quantity": "the highest energy on the straight path, in mJ/m²", "methods_and_checks": ["r²SCAN relaxed a member in the DFT code, with plane waves and PAW, and any other functional is a single point on that structure, scaled to its own volume but for HSE06 and TASK. The energy of slip hasn't been checked against measurements."], "members": [{"member": "MoC", "r2SCAN": 3008.0, "PBEsol": 3072.0, "RPBE": 2769.0, "LDA": 3163.0}, {"member": "MoP", "r2SCAN": 2086.0, "PBEsol": 2134.0, "RPBE": 1879.0, "LDA": 2189.0}, {"member": "WC", "r2SCAN": 3619.0, "PBEsol": 3604.0, "RPBE": 3304.0, "LDA": 3686.0}], "agreement": {"margin": 5.0, "all methods": {"on_each_member's_sign": {"agree": 3, "disagree": 0}, "on_each_pair's_order": {"agree": 3, "disagree": 0}}, "PBEsol against r2SCAN": {"on_each_member's_sign": {"agree": 3, "disagree": 0}, "on_each_pair's_order": {"agree": 3, "disagree": 0}, "mean_difference": 32.3, "mean_absolute_difference_as_percent_of_the_mean_size": 1.5, "mean_absolute_difference_in_changes_between_members_as_percent_of_their_mean_size": 5.2}, "RPBE against r2SCAN": {"on_each_member's_sign": {"agree": 3, "disagree": 0}, "on_each_pair's_order": {"agree": 3, "disagree": 0}, "mean_difference": -254.0, "mean_absolute_difference_as_percent_of_the_mean_size": 8.7, "mean_absolute_difference_in_changes_between_members_as_percent_of_their_mean_size": 7.0}, "LDA against r2SCAN": {"on_each_member's_sign": {"agree": 3, "disagree": 0}, "on_each_pair's_order": {"agree": 3, "disagree": 0}, "mean_difference": 108.0, "mean_absolute_difference_as_percent_of_the_mean_size": 3.7, "mean_absolute_difference_in_changes_between_members_as_percent_of_their_mean_size": 5.7}}}, {"quantity": "the highest energy on the path that relaxes sideways, in mJ/m²", "methods_and_checks": ["r²SCAN relaxed a member in the DFT code, with plane waves and PAW, and any other functional is a single point on that structure, scaled to its own volume but for HSE06 and TASK. The energy of slip hasn't been checked against measurements."], "members": [{"member": "MoC", "r2SCAN": 2362.0, "PBEsol": 2424.0, "RPBE": 2166.0, "LDA": 2508.0}, {"member": "MoP", "r2SCAN": 2047.0, "PBEsol": 2031.0, "RPBE": 1826.0, "LDA": 2085.0}, {"member": "WC", "r2SCAN": 2855.0, "PBEsol": 2852.0, "RPBE": 2603.0, "LDA": 2927.0}], "agreement": {"margin": 5.0, "all methods": {"on_each_member's_sign": {"agree": 3, "disagree": 0}, "on_each_pair's_order": {"agree": 3, "disagree": 0}}, "PBEsol against r2SCAN": {"on_each_member's_sign": {"agree": 3, "disagree": 0}, "on_each_pair's_order": {"agree": 3, "disagree": 0}, "mean_difference": 14.3, "mean_absolute_difference_as_percent_of_the_mean_size": 1.1, "mean_absolute_difference_in_changes_between_members_as_percent_of_their_mean_size": 9.7}, "RPBE against r2SCAN": {"on_each_member's_sign": {"agree": 3, "disagree": 0}, "on_each_pair's_order": {"agree": 3, "disagree": 0}, "mean_difference": -223.0, "mean_absolute_difference_as_percent_of_the_mean_size": 9.2, "mean_absolute_difference_in_changes_between_members_as_percent_of_their_mean_size": 6.9}, "LDA against r2SCAN": {"on_each_member's_sign": {"agree": 3, "disagree": 0}, "on_each_pair's_order": {"agree": 3, "disagree": 0}, "mean_difference": 85.3, "mean_absolute_difference_as_percent_of_the_mean_size": 3.5, "mean_absolute_difference_in_changes_between_members_as_percent_of_their_mean_size": 13.4}}}]}